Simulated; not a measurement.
{"formula": "LaEuBr4", "space_group": "C2/c", "property": "Bader charges", "method": {"name": "r²SCAN+rVV10, with Bader's analysis of the density", "program": "our DFT code", "known_error": "In our tests on over 100 crystals, our DFT code's and VASP's mean charges of an element differed by 0.01 e in the median, and by about 0.3 e at most, in perchlorates, where our DFT code's match a calculation with all the electrons."}, "notes": ["A Bader charge is not an oxidation state: in a salt it's usually smaller, and in an alloy it also counts how the atoms share the space.", "Our own script averages the atoms' charges, and gives any maximum of the density on a bond between two like atoms of a non-metal or metalloid to those atoms.", "Electrons between the atoms, as in an electride, count as an atom's unless the density has a maximum there.", "The remaining notes are on the crystal's structure and ground state.", "r²SCAN can make the volume of a compound of divalent Eu 5% too small."], "caution": "The crystal's structure or ground state is in some doubt; see the notes after the results.", "values": {"mean_charges_e": {"La": 1.48, "Eu": 1.54, "Br": -0.75}, "mean_basin_volumes_Å3": {"La": 22.8, "Eu": 21.0, "Br": 35.2}}, "structure": {"cell": {"a": 9.538, "b": 13.568, "c": 7.06, "beta": 125.39}, "sites": [["La", "4e", 0, 0.0033, 0.25], ["Eu", "4e", 0, 0.6348, 0.25], ["Br", "8f", 0.1229, 0.1805, 0.0853], ["Br", "8f", 0.19, 0.4387, 0.2561]], "relaxed_in": "r²SCAN+rVV10", "starting_structure": "a guess, made by putting other elements into another crystal's structure, and relaxing or resizing it with learned potentials"}, "ground_state": {"method": "r²SCAN+rVV10", "program": "our DFT code", "energy_above_hull_meV_per_atom": 0, "magnetic_order": "ferromagnetic", "kind_of_order_is_decided_in_this_method": false}, "notes_on_the_results": {"notes": ["The remaining notes are on the crystal's structure and ground state.", "The magnetic order is undecided, since the lowest states are too close to rank with confidence.", "r²SCAN puts europium's filled 4f states too high, which often closes a gap, and then makes its magnetic order unreliable. In that functional the crystal's electrons nearly fill whole bands, so the real one may well be a semiconductor.", "r²SCAN+rVV10 can choose the wrong magnetic order in a metal."]}, "run_times": {"this_property": ["Our DFT code, r²SCAN+rVV10 single point with Bader charges (12 atoms, 252 k-points, spin-polarised): 3.2 min on 16 vCPUs (Intel Xeon)."]}}